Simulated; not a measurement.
{"material": "F-43m ZnTe(100) on Amm2 BaTiO₃(100)", "family": "junctions of semiconductors and insulators", "design": {"substrate": "BaTiO3 Amm2", "film": "ZnTe", "fit": 1}, "method": "One abrupt interface between two stoichiometric slabs in vacuum, at 0 K, with the film strained to the substrate. Indices are on the axes of each space group's standard setting. Each crystal was relaxed beforehand in r²SCAN+rVV10 in VASP. The learned potential PET-MAD ranked its faces and endings, and with D3 chose the arrangement, and but for magnetic metals and some other magnets set the film's thinning and inner displacements and each slab's far face, which DFT holds as they are. r²SCAN+rVV10 in our DFT code (PAW, 480 eV, dipole correction) relaxed up to 6 Å on each side of the interface, and the same atoms of each slab alone, for up to three pairs of endings. The values are those of the pair with the highest work of separation less the cost of its two cuts, which is the potential's less what the bare slabs gain in DFT. Band edges are those of the unstrained bulk crystals in HSE06, plus any spin–orbit shift from r²SCAN in VASP, lined up by the atoms' potentials in each slab's middle, and followed to the interface along any field there.", "check_against_measurements": {"summary": "The valence offsets were compared with published measurements on 103 pairs, whatever face was measured, and the conduction offsets on 40, many of them derived from measured gaps. They were 0.91 and 0.93 eV off (root mean square). Half of the valence offsets were within 0.38 eV, but 19 missed by over 1 eV, and the worst by 3.9 eV. Sorted afterwards, those with a face that is said to be made neutral by a partly filled plane, or with a warning of a field, did no better than predicting no change, and those with a gap of over 6 eV were about 1.2 eV off. The work and the dipole are unchecked. About a fifth of the library was added after this comparison: most of its magnets, ordered alloys and semimetals, every crystal of over 24 atoms, and those with Pr, Nd or a noble gas.", "properties": {"valence offset": {"bar": "missed, with a mean error in a change of 0.92 eV, against a bar of 0.35 and 1.76 for predicting no change", "least_change_taken_as_resolved": "0.95 eV"}, "conduction offset": {"bar": "missed, with a mean error in a change of 0.70 eV, against a bar of 0.35 and 1.42 for predicting no change", "least_change_taken_as_resolved": "0.95 eV"}}}, "known_limit": "Our DFT code often warns that a k-mesh, which is shifted off Γ, lacks the crystal's symmetry. For 107 bulk crystals with that warning, the HSE06 gaps were within 0.1 eV of VASP's. Its effect on the slabs is untested.", "warnings": ["Nothing tests how far the two crystals would react in time, or whether this interface could be grown. Other faces, endings or oxygen contents can give very different values."], "caution": "Some of these results are doubtful; see the notes after them.", "substrate": {"formula": "BaTiO3", "space_group": "Amm2", "lattice_lengths_A": [3.972, 5.668, 5.683], "face": "(100)", "cells_in_the_ending": 1, "outer_planes_before_relaxing": "TiO₂, BaO at 2.0 Å", "on_the_relaxed_bare_face": "each element's outermost atom lies at a depth of 0.0 Å for O, 0.1 Å for Ti and 1.9 Å for Ba", "hse06_gap_eV": 3.52, "r2scan_rvv10_gap_without_spin_orbit_coupling_eV": 2.44, "spin_orbit_coupling_included": true, "bare_ionisation_energy_eV": 7.51, "bare_electron_affinity_eV": 4.0}, "film": {"formula": "ZnTe", "space_group": "F-43m", "lattice_lengths_A": [6.085, 6.085, 6.085], "face": "(100)", "cells_in_the_ending": 2, "outer_planes_before_relaxing": "Zn, Te₂ at 1.5 Å", "on_the_relaxed_bare_face": "each element's outermost atom lies at a depth of 0.0 Å for Zn and 0.0 Å for Te", "note": "The lattice lengths are the unstrained crystal's, and the bare levels the strained film's.", "hse06_gap_eV": 2.03, "r2scan_rvv10_gap_without_spin_orbit_coupling_eV": 1.83, "spin_orbit_coupling_included": true, "bare_ionisation_energy_eV": 5.26, "bare_electron_affinity_eV": 3.22}, "fit": "4 cells of ZnTe(100) on 5 of BaTiO₃(100), with [01-1] along [031], in 80.5 Å² and 173 atoms; the film is strained by +4.4% and +4.1% in the plane and −4.9% along its normal", "values": {"valence_offset_eV": 3.19, "conduction_offset_eV": 1.71, "work_of_separation_J_per_m2": 0.65, "shortest_distance_across_A": 2.06, "interface_dipole_eV": 0.93, "alignment": "staggered (type II), with the lower conduction edge in BaTiO₃ and the higher valence edge in ZnTe"}, "standard_errors": {}, "definitions": {"valence_offset_eV": "The film's valence edge less the substrate's.", "conduction_offset_eV": "The film's conduction edge less the substrate's.", "work_of_separation_J_per_m2": "The energy to part the interface into two relaxed slabs, with the film still strained.", "shortest_distance_across_A": "The shortest distance between an atom of the substrate and one of the film.", "interface_dipole_eV": "How far joining raises the film's levels against the substrate's, from where a common vacuum level puts them."}, "search": ["the learned potential PET-MAD, with D3's dispersion, relaxed 32 placings of 4 pairs of endings, and has a work of separation of 0.68 J/m² for this one", "BaTiO₃ ends, before relaxing and in one cell of its face, in TiO₂, BaO at 2.0 Å", "ZnTe(100) is made neutral by a partly filled outer plane, and ends, before relaxing and in 2 cells of its face, in Zn, Te₂ at 1.5 Å"], "other_endings": ["in the same DFT with BaTiO₃ ending in BaO, TiO₂ at 2.0 Å, which ranks 0.07 J/m² behind: valence offset +0.82 eV, conduction offset −0.66 eV, dipole +2.17 eV and work of separation 0.58 J/m², with a bare ionisation energy of 3.91 eV for BaTiO₃ and Zn–O nearest across (its joined cell's furthest atom, of Zn, moved 1.71 Å; less sure, for a rearranged joined cell, a rearranged bare slab and the start of a reaction or of mixing)", "in the same DFT with BaTiO₃ ending in BaO, TiO₂ at 2.0 Å and ZnTe ending in Te, Zn₂ at 1.5 Å, which ranks 0.66 J/m² behind: valence offset −1.17 eV, conduction offset −2.65 eV, dipole +1.05 eV and work of separation 0.22 J/m², with a bare ionisation energy of 3.91 eV for BaTiO₃, a bare ionisation energy of 6.13 eV for ZnTe and Te–O nearest across (its joined cell's furthest atom, of Zn, moved 0.81 Å; less sure, for a field in a slab)"], "bonding": "shortest distance across 2.06 Å (Zn–O, the film's atom first); contacts within 1.17 times their covalent radii and 0.7 Å of both atoms' shortest: Zn–O 5.0 per nm² at 2.06–2.14 Å, Zn–Ti 1.2 per nm² at 2.76 Å, Te–Ti 3.7 per nm² at 2.86–3.44 Å", "structure": {"cell_A": [[-8.016, 4.013, 0.0], [-4.035, -8.027, 0.0], [0.0, 0.0, 50.4]], "symbols": "Ba O Ti O O Ba O Ti O O Ba O Ti O O Ba O Ti O O Ba O Ti O O Ba O Ti O O Ba O Ti O O Ba O Ti O O Ba O Ti O O Ba O Ti O O Ba O Ti O O Ba O Ti O O Ba O Ti O O Ba O Ti O O Ba O Ti O O Ba O Ti O O Ba O Ti O O Ba O Ti O O Ba O Ti O O Ba O Ti O O Ba O Ti O O Ba O Ti O O Ba O Ti O O Ba O Ti O O Ba O Ti O O Zn Te Te Zn Zn Te Te Zn Zn Te Te Zn Zn Te Te Zn Zn Te Te Zn Zn Te Te Zn Zn Te Te Zn Zn Te Te Zn Zn Te Te Zn Zn Te Te Zn Zn Te Te Zn Zn Te Te Zn", "substrate_atoms": 125, "positions_from_the_learned_potential_A": [[-8.03, -4.02, 7.63], [-5.97, -1.95, 7.59], [-6.05, -2.04, 9.48], [-5.99, -3.95, 9.49], [-7.97, -1.97, 9.49], [-8.03, -4.01, 11.53], [-5.97, -1.95, 11.52], [-6.07, -2.05, 13.49], [-5.98, -3.93, 13.49], [-7.95, -1.96, 13.49], [-8.03, -4.01, 15.48], [-5.97, -1.95, 15.48], [-6.07, -2.05, 17.46], [-5.98, -3.93, 17.46], [-7.95, -1.96, 17.46], [-8.03, -4.01, 19.45], [-5.97, -1.95, 19.45], [-6.07, -2.06, 21.41], [-5.97, -3.92, 21.45], [-7.94, -1.96, 21.45], [-8.0, -4.07, 23.46], [-5.94, -1.88, 23.4], [-6.04, -2.12, 25.28], [-5.92, -3.89, 25.23], [-7.91, -1.97, 25.29], [-8.02, -0.0, 7.63], [-5.96, 2.06, 7.59], [-6.04, 1.97, 9.48], [-5.98, 0.07, 9.49], [-7.96, 2.05, 9.49], [-8.02, 0.0, 11.53], [-5.96, 2.06, 11.52], [-6.06, 1.97, 13.49], [-5.97, 0.08, 13.49], [-7.94, 2.06, 13.49], [-8.02, 0.01, 15.48], [-5.96, 2.06, 15.48], [-6.06, 1.97, 17.46], [-5.97, 0.08, 17.46], [-7.94, 2.06, 17.46], [-8.02, 0.01, 19.45], [-5.96, 2.06, 19.45], [-6.08, 1.95, 21.42], [-5.98, 0.1, 21.43], [-7.93, 2.07, 21.45], [-8.06, -0.01, 23.48], [-5.95, 2.06, 23.43], [-6.3, 2.03, 25.36], [-5.87, 0.21, 25.56], [-8.04, 2.07, 25.24], [-4.02, -4.02, 7.63], [-1.96, -1.95, 7.59], [-2.04, -2.04, 9.48], [-9.99, 0.07, 9.49], [-3.95, -1.97, 9.49], [-4.02, -4.01, 11.53], [-1.96, -1.95, 11.52], [-2.05, -2.05, 13.49], [-9.98, 0.08, 13.49], [-3.94, -1.96, 13.49], [-4.02, -4.01, 15.48], [-1.96, -1.95, 15.48], [-2.05, -2.05, 17.46], [-9.98, 0.08, 17.46], [-3.94, -1.96, 17.46], [-4.02, -4.01, 19.45], [-1.96, -1.95, 19.45], [-2.08, -2.05, 21.39], [-9.97, 0.1, 21.44], [-3.93, -1.95, 21.42], [-3.95, -4.01, 23.46], [-2.03, -1.96, 23.43], [-2.15, -1.91, 25.31], [-2.08, -3.73, 25.63], [-3.99, -1.82, 25.4], [-4.01, -0.0, 7.63], [-5.98, -5.96, 7.59], [-6.06, -6.05, 9.48], [-1.97, 0.07, 9.49], [-7.98, -5.98, 9.49], [-4.01, 0.0, 11.53], [-5.98, -5.96, 11.52], [-6.08, -6.06, 13.49], [-1.96, 0.08, 13.49], [-7.96, -5.97, 13.49], [-4.01, 0.01, 15.48], [-5.98, -5.97, 15.48], [-6.08, -6.06, 17.46], [-1.96, 0.08, 17.46], [-7.96, -5.97, 17.46], [-4.01, 0.01, 19.45], [-5.98, -5.97, 19.45], [-6.08, -6.07, 21.37], [-1.95, 0.1, 21.43], [-7.93, -5.96, 21.44], [-4.04, 0.07, 23.47], [-5.93, -5.96, 23.43], [-5.95, -6.09, 25.3], [-1.84, 0.12, 25.27], [-7.74, -6.0, 25.61], [-8.01, 4.01, 7.63], [-9.98, -1.95, 7.59], [-10.07, -2.04, 9.48], [-10.0, -3.95, 9.49], [-3.96, -5.98, 9.49], [-12.04, -4.01, 11.53], [-9.98, -1.95, 11.52], [-10.08, -2.05, 13.49], [-10.0, -3.93, 13.49], [-3.95, -5.97, 13.49], [-12.05, -4.01, 15.48], [-9.98, -1.95, 15.48], [-10.08, -2.05, 17.46], [-10.0, -3.93, 17.46], [-3.95, -5.97, 17.46], [-12.05, -4.01, 19.45], [-9.98, -1.95, 19.45], [-10.07, -2.06, 21.4], [-9.98, -3.91, 21.43], [-3.92, -5.96, 21.43], [-12.03, -3.99, 23.38], [-9.98, -1.96, 23.47], [-9.91, -2.23, 25.37], [-9.97, -4.0, 25.38], [-3.82, -5.89, 25.58], [-0.9, -0.93, 42.81], [-8.03, -5.12, 42.79], [-5.83, -0.74, 42.79], [-9.94, -3.94, 41.26], [-7.93, 0.07, 41.26], [-6.92, 2.08, 39.8], [-2.9, 0.07, 39.8], [-0.91, -0.94, 38.35], [-4.91, 1.07, 38.35], [-7.94, -4.95, 36.9], [-5.92, -0.94, 36.9], [-9.94, -3.95, 35.45], [-7.93, 0.07, 35.45], [-6.92, 2.07, 34.01], [-2.91, 0.07, 34.01], [-0.91, -0.94, 32.56], [-4.91, 1.07, 32.56], [-7.93, -4.94, 31.13], [-5.99, -0.91, 31.15], [-9.94, -3.89, 29.69], [-7.91, 0.09, 29.51], [-6.57, 2.03, 28.25], [-2.61, -0.25, 28.34], [-4.51, 0.78, 27.04], [-6.92, -2.93, 42.81], [-2.0, -3.11, 42.79], [-3.84, -6.76, 42.79], [-3.92, -1.94, 41.26], [-5.94, -5.95, 41.26], [-4.93, -3.94, 39.8], [-8.93, -1.94, 39.8], [-6.93, -2.94, 38.35], [-2.92, -4.95, 38.35], [-1.91, -2.94, 36.9], [-3.93, -6.96, 36.9], [-3.92, -1.94, 35.45], [-5.94, -5.95, 35.45], [-4.93, -3.95, 34.01], [-8.93, -1.94, 34.01], [-6.93, -2.94, 32.56], [-2.92, -4.95, 32.56], [-1.85, -2.97, 31.14], [-3.95, -6.95, 31.14], [-3.94, -1.97, 29.83], [-5.94, -5.98, 29.61], [-5.27, -3.68, 28.34], [-9.25, -1.82, 28.22], [-3.27, -4.52, 27.06]], "relaxed_positions_A": [[-8.03, -4.02, 7.63], [-5.97, -1.95, 7.59], [-6.05, -2.04, 9.48], [-5.99, -3.95, 9.49], [-7.97, -1.97, 9.49], [-8.03, -4.01, 11.53], [-5.97, -1.95, 11.52], [-6.07, -2.05, 13.49], [-5.98, -3.93, 13.49], [-7.95, -1.96, 13.49], [-8.03, -4.01, 15.48], [-5.97, -1.95, 15.48], [-6.07, -2.05, 17.46], [-5.98, -3.93, 17.46], [-7.95, -1.96, 17.46], [-8.03, -4.01, 19.45], [-5.97, -1.95, 19.45], [-6.08, -2.06, 21.43], [-5.97, -3.92, 21.44], [-7.95, -1.96, 21.44], [-8.01, -4.08, 23.47], [-5.94, -1.88, 23.39], [-6.05, -2.14, 25.29], [-5.93, -3.9, 25.2], [-7.9, -1.98, 25.27], [-8.02, -0.0, 7.63], [-5.96, 2.06, 7.59], [-6.04, 1.97, 9.48], [-5.98, 0.07, 9.49], [-7.96, 2.05, 9.49], [-8.02, 0.0, 11.53], [-5.96, 2.06, 11.52], [-6.06, 1.97, 13.49], [-5.97, 0.08, 13.49], [-7.94, 2.06, 13.49], [-8.02, 0.01, 15.48], [-5.96, 2.06, 15.48], [-6.06, 1.97, 17.46], [-5.97, 0.08, 17.46], [-7.94, 2.06, 17.46], [-8.02, 0.01, 19.45], [-5.96, 2.06, 19.45], [-6.09, 1.95, 21.44], [-5.98, 0.1, 21.42], [-7.94, 2.07, 21.44], [-8.06, -0.01, 23.49], [-5.96, 2.06, 23.42], [-6.31, 2.01, 25.39], [-5.89, 0.2, 25.55], [-8.05, 2.05, 25.24], [-4.02, -4.02, 7.63], [-1.96, -1.95, 7.59], [-2.04, -2.04, 9.48], [-9.99, 0.07, 9.49], [-3.95, -1.97, 9.49], [-4.02, -4.01, 11.53], [-1.96, -1.95, 11.52], [-2.05, -2.05, 13.49], [-9.98, 0.08, 13.49], [-3.94, -1.96, 13.49], [-4.02, -4.01, 15.48], [-1.96, -1.95, 15.48], [-2.05, -2.05, 17.46], [-9.98, 0.08, 17.46], [-3.94, -1.96, 17.46], [-4.02, -4.01, 19.45], [-1.96, -1.95, 19.45], [-2.08, -2.06, 21.42], [-9.97, 0.09, 21.44], [-3.93, -1.95, 21.41], [-3.95, -4.02, 23.46], [-2.03, -1.96, 23.42], [-2.16, -1.93, 25.33], [-2.08, -3.74, 25.61], [-3.99, -1.84, 25.37], [-4.01, -0.0, 7.63], [-5.98, -5.96, 7.59], [-6.06, -6.05, 9.48], [-1.97, 0.07, 9.49], [-7.98, -5.98, 9.49], [-4.01, 0.0, 11.53], [-5.98, -5.96, 11.52], [-6.08, -6.06, 13.49], [-1.96, 0.08, 13.49], [-7.96, -5.97, 13.49], [-4.01, 0.01, 15.48], [-5.98, -5.97, 15.48], [-6.08, -6.06, 17.46], [-1.96, 0.08, 17.46], [-7.96, -5.97, 17.46], [-4.01, 0.01, 19.45], [-5.98, -5.97, 19.45], [-6.08, -6.07, 21.4], [-1.95, 0.09, 21.43], [-7.93, -5.97, 21.43], [-4.05, 0.07, 23.47], [-5.94, -5.95, 23.42], [-5.97, -6.1, 25.3], [-1.85, 0.12, 25.24], [-7.76, -6.0, 25.6], [-8.01, 4.01, 7.63], [-9.98, -1.95, 7.59], [-10.07, -2.04, 9.48], [-10.0, -3.95, 9.49], [-3.96, -5.98, 9.49], [-12.04, -4.01, 11.53], [-9.98, -1.95, 11.52], [-10.08, -2.05, 13.49], [-10.0, -3.93, 13.49], [-3.95, -5.97, 13.49], [-12.05, -4.01, 15.48], [-9.98, -1.95, 15.48], [-10.08, -2.05, 17.46], [-10.0, -3.93, 17.46], [-3.95, -5.97, 17.46], [-12.05, -4.01, 19.45], [-9.98, -1.95, 19.45], [-10.07, -2.07, 21.43], [-9.98, -3.92, 21.43], [-3.92, -5.96, 21.43], [-12.04, -3.99, 23.39], [-9.98, -1.96, 23.46], [-9.94, -2.23, 25.4], [-9.98, -4.0, 25.38], [-3.82, -5.89, 25.57], [-0.9, -0.93, 42.85], [-8.03, -5.13, 42.82], [-5.83, -0.75, 42.82], [-9.95, -3.95, 41.3], [-7.93, 0.07, 41.29], [-6.93, 2.08, 39.83], [-2.9, 0.06, 39.83], [-0.91, -0.94, 38.38], [-4.92, 1.07, 38.38], [-7.94, -4.95, 36.93], [-5.93, -0.94, 36.93], [-9.95, -3.95, 35.49], [-7.93, 0.06, 35.49], [-6.92, 2.07, 34.04], [-2.91, 0.06, 34.04], [-0.91, -0.94, 32.59], [-4.92, 1.07, 32.59], [-7.94, -4.95, 31.14], [-5.98, -0.91, 31.16], [-9.93, -3.89, 29.71], [-7.9, 0.1, 29.55], [-6.57, 2.04, 28.25], [-2.58, -0.28, 28.32], [-4.5, 0.78, 27.08], [-6.93, -2.94, 42.85], [-2.0, -3.12, 42.82], [-3.84, -6.77, 42.82], [-3.92, -1.94, 41.3], [-5.94, -5.95, 41.29], [-4.94, -3.94, 39.83], [-8.93, -1.94, 39.83], [-6.93, -2.95, 38.38], [-2.93, -4.95, 38.38], [-1.92, -2.95, 36.93], [-3.93, -6.96, 36.93], [-3.92, -1.94, 35.49], [-5.94, -5.96, 35.49], [-4.93, -3.95, 34.04], [-8.94, -1.94, 34.04], [-6.93, -2.95, 32.59], [-2.93, -4.95, 32.59], [-1.86, -2.98, 31.16], [-3.95, -6.95, 31.15], [-3.94, -1.97, 29.85], [-5.94, -5.98, 29.65], [-5.3, -3.68, 28.32], [-9.24, -1.82, 28.2], [-3.28, -4.53, 27.09]], "largest_force_eV_per_A": 0.017}, "notes_on_the_results": {"warnings": ["ZnTe's bare levels, and so the dipole, are those of its partly filled plane, and may be far from a real surface's. So may the line-up, where the crystals hardly bond.", "The crystals have begun to react or mix, and the values include that. These atoms have lost at least half of their shortest bonds to their own crystal, and are bonded to the other: 2 O of BaTiO₃ (from Ti to Zn).", "Alone, the slab of ZnTe has rearranged, moving an atom of Zn by 1.3 Å. Its bare levels are that slab's, and the work is measured against it."]}, "run_times": ["structure search with the learned potential PET-MAD and D3 (173 atoms): 382 s on 16 vCPUs (AMD EPYC).", "r²SCAN+rVV10 potentials and edges of a bulk crystal in our DFT code, 2 runs (2 to 5 atoms): 4 to 17 s each on 16 vCPUs (AMD EPYC, Intel Xeon).", "HSE06 band edges of a bulk crystal in our DFT code, 2 runs (2 to 5 atoms): 19 to 26 s each on 16 vCPUs (Intel Xeon).", "r²SCAN+rVV10 relaxation of a slab in our DFT code, 7 runs (48 to 173 atoms): 45 to 2,163 s each on 16 vCPUs (AMD EPYC, Intel Xeon).", "r²SCAN+rVV10 single point of a slab in our DFT code, 3 runs (173 atoms): 305 to 517 s each on 60 vCPUs (Intel Xeon).", "r²SCAN+rVV10 single point of a slab in our DFT code, 4 runs (48 to 125 atoms): 82 to 170 s each on 16 vCPUs (Intel Xeon)."]}